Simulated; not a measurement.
{"formula": "Sc2Mn5B4", "space_group": "Fmmm", "property": "orbital make-up of the electronic states", "method": {"name": "r²SCAN, with Löwdin's projections of the states", "program": "our DFT code", "known_error": "In our tests on 61 crystals, our DFT code and VASP agreed within 0.05 eV on a centre and 1 point on a share nine times in ten, but another choice of orbitals often changes a share by 10 to 60% of itself, and typically moves a centre by 0.1 eV, or by 0.3 for an early metal's d and 0.7 for a metal's p."}, "notes": ["Our DFT code projects the states on free atoms' orbitals, made orthogonal by Löwdin's method, and our own script averages over energy, so counts and shares are approximate.", "A shell's centre is the mean energy of the middle 80% of its filled states, over all its element's atoms, and its marks are the means around their 10% and 90% points. Its count includes its share of the bonds, so a formally empty shell has one too.", "Energies are from the Fermi level, and states are counted down to −12 eV, or −17 for Sc 3d and B 2p. A shell may have gaps between its marks, so its centre is a mean and needn't be a level. Weight in a distant band can pull a mark far out, and the centre too.", "Densities of states are of both spins, and are converged to about 5%, except beside narrow peaks and in dips. Those at the Fermi level are averaged over about 0.1 eV, so beside a steep edge they take in its tail.", "The rest of the states lies in shells that aren't named, such as most elements' outer s, or in no orbital, as between the atoms. Most metals' empty p shells aren't projected on, so their neighbours' counts and shares take in part of that weight.", "The d shell of Sc is wide enough to take in part of the neighbours' states, so its weight in the filled states and at the Fermi level can be too high.", "The remaining notes are on the crystal's structure and ground state.", "r²SCAN can give a metal moments that are too large, or that the real one lacks, and can choose the wrong order."], "values": {"filled_shells": {"Sc 3d": {"electrons_per_atom": 1.7, "centre_eV": -2.27, "lower_mark_eV": -6.2, "upper_mark_eV": -0.4}, "Mn 3d": {"electrons_per_atom": 5.8, "centre_eV": -2.24, "lower_mark_eV": -4.7, "upper_mark_eV": -0.7}, "B 2p": {"electrons_per_atom": 2.7, "centre_eV": -3.28, "lower_mark_eV": -5.7, "upper_mark_eV": -1.3}}, "states_at_the_fermi_level_per_eV_per_atom": 0.4, "mean_states_per_eV_per_atom_in_ranges_from_the_fermi_level": {"−1.5 to 0 eV": 0.78, "−0.3 to 0 eV": 0.5, "0 to 0.3 eV": 0.42, "0 to 1.5 eV": 0.61}, "shares_at_the_fermi_level_percent": {"Mn 3d": 65, "Sc 3d": 20, "B 2p": 8, "the rest": 6}, "states_at_the_fermi_level_per_eV_per_atom_of_its_element": {"Sc 3d": 0.44, "Mn 3d": 0.57, "B 2p": 0.091}}, "structure": {"cell": {"a": 4.978, "b": 9.326, "c": 10.864}, "sites": [["Sc", "8i", 0, 0, 0.3546], ["Mn", "4a", 0, 0, 0], ["Mn", "8e", 0.25, 0.25, 0], ["Mn", "8f", 0.25, 0.25, 0.25], ["B", "16m", 0, 0.1404, 0.1396]], "relaxed_in": "r²SCAN", "starting_structure": "a guess, made by putting other elements into a known structure and scaling its cell"}, "ground_state": {"method": "r²SCAN", "program": "our DFT code", "energy_above_hull_meV_per_atom": 169, "magnetic_order": "ferromagnetic"}, "notes_on_the_results": {"notes": ["Within 1.5 eV of the Fermi level the density of states, per eV and atom and averaged over about 0.1 eV, is highest (1.25) at the lower end of that range. Within 1.5 eV of the Fermi level it is lowest (0.39) at +0.05 eV."]}, "run_times": {"this_property": ["Our DFT code, r²SCAN single point with density of states (11 atoms, 9×9×9 k-mesh, 16×16×16 k-mesh for the density of states, spin-polarised): 65 s on 16 vCPUs (AMD EPYC)."]}}